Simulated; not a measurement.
{"series": "Defects on a site of Si in SiGe ordered as zinc blende, at the charge +2", "what_changes": "the guest", "about": "These values are gathered from the members' own records, and the series may have further members that aren't given here. A pair of members is compared in the methods that have both. The methods disagree on it if two put it in opposite orders, each by more than any stated margin, and it's otherwise too close to tell if one is within that margin. Signs are counted likewise. A percentage is null where the mean size is within the margin. Agreement between methods doesn't show that they're right.", "quantities": [{"quantity": "the relaxation volume with the Fermi level tied to the conduction band's edge, in Å³", "methods_and_checks": ["Plane-wave PAW DFT, from supercells' stresses, with each method on its own lattice. Against measurements, and as a share of their mean size, HSE06 missed the volumes of 12 dopants in Si, Ge, GaAs and diamond by 20% on average, the pressure shifts of 16 levels in Si, Ge, GaAs and InP by 19%, and the traceless dipoles of 6 defects in Si and diamond by 26%, with every clear sign right. Most of those levels' shifts are largely the band's own. No other host was checked, and so no oxide or nitride."], "members": [{"member": "S on a site of Si", "HSE06": -1.3, "DD-r²SCAN": -0.8, "r²SCAN": -0.7}, {"member": "Se on a site of Si", "HSE06": 3.9, "DD-r²SCAN": 4.3, "r²SCAN": 4.5}], "agreement": {"margin": 0.7, "all methods": {"on_each_member's_sign": {"agree": 1, "disagree": 0, "too_close_to_tell": 1}, "on_each_pair's_order": {"agree": 1, "disagree": 0}}, "DD-r²SCAN against HSE06": {"on_each_member's_sign": {"agree": 2, "disagree": 0}, "on_each_pair's_order": {"agree": 1, "disagree": 0}, "mean_difference": 0.45, "mean_absolute_difference_as_percent_of_the_mean_size": 17.3, "mean_absolute_difference_in_changes_between_members_as_percent_of_their_mean_size": 1.9}, "r²SCAN against HSE06": {"on_each_member's_sign": {"agree": 1, "disagree": 0, "too_close_to_tell": 1}, "on_each_pair's_order": {"agree": 1, "disagree": 0}, "mean_difference": 0.6, "mean_absolute_difference_as_percent_of_the_mean_size": 23.1, "mean_absolute_difference_in_changes_between_members_as_percent_of_their_mean_size": 0.0}}}]}